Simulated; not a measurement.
{"formula": "Ba3Y2OsO9", "space_group": "P-3m1", "property": "magnetic ordering temperature, exchange couplings and magnons", "method": {"name": "r²SCAN linear response, with a classical Monte Carlo", "program": "The DFT code and UppASD 6.0.2"}, "notes": ["These values belong to the calculated collinear order, which may well not be the real one, and another order would have others.", "The spins are turned slightly, with all the electrons free to relax, and the energy is mapped on E = −Σ J e·e over pairs of unit vectors, so a positive J favours parallel spins.", "The Curie–Weiss temperature is much rougher than an ordering temperature, and can have the wrong sign where couplings compete.", "A coupling's neighbours are the number of such pairs that an atom of its first site has, on average.", "The values leave out spin–orbit coupling.", "The remaining notes are on the crystal's structure and ground state.", "Without a U, r²SCAN can turn an insulating oxide or halide with moments into a metal.", "The magnetic orders were compared without spin–orbit coupling, which is strong on Os, and can change which is lowest.", "r²SCAN can give a metal moments that are too large, or that the real one lacks, and can choose the wrong order."], "caution": "Some of these results are doubtful; see the notes after them.", "values": {"curie_temperature_K": 95, "mean_field_temperature_K": 177, "curie_weiss_temperature_K": 177, "model_keeps_the_order": true, "magnon_bandwidth_meV": 71, "mean_spins_with_what_they_induce_μB": {"Os": 2.0}, "chief_couplings": [{"pair": "Os–Os", "distance_Å": 6.02, "neighbours": 6, "J_meV": 8.5}, {"pair": "Os–Os", "distance_Å": 7.35, "neighbours": 2, "J_meV": 0.7}, {"pair": "Os–Os", "distance_Å": 10.44, "neighbours": 6, "J_meV": -0.35}, {"pair": "Os–Os", "distance_Å": 12.05, "neighbours": 6, "J_meV": -0.9}]}, "structure": {"cell": {"a": 6.025, "c": 7.345}, "sites": [["Ba", "1a", 0, 0, 0], ["Ba", "2d", "1/3", "2/3", 0.3153], ["Y", "2d", "1/3", "2/3", 0.8276], ["Os", "1b", 0, 0, 0.5], ["O", "3e", 0.5, 0, 0], ["O", "6i", 0.1516, 0.8484, 0.6489]], "relaxed_in": "r²SCAN", "starting_structure": "a guess, made by putting other elements into another crystal's structure, and relaxing or resizing it with learned potentials"}, "ground_state": {"method": "r²SCAN", "program": "dft", "energy_above_hull_meV_per_atom": 6, "magnetic_order": "ferromagnetic", "kind_of_order_is_decided_in_this_method": false}, "notes_on_the_results": {"notes": ["An oxide or a halide without a gap is often a false metal, whose couplings can be far from the real crystal's.", "In this calculation it is a metal.", "All of one atom's couplings add up to: Os +45.7 meV. The model fades them out between 12 and 24 Å, and each sum is of the faded ones, though the chief couplings are given whole.", "In the model this order is stable against every small turn, so no spiral, canting or other order lies lower.", "The magnons are from linear spin-wave theory without anisotropy, and the stiffness D of ħω = Dq² is 125 meV Å², the geometric mean of three principal values that run from 41 to 220. That is an exchange stiffness A of 0.43 pJ/m. But the long waves depend too much on distant couplings for that to be given as a value. The higher magnons would be broadened by the electrons' spin flips.", "The response is on a k-mesh of 448 points, with a smearing of 0.1 eV.", "A metal's distant couplings converge slowly. In our test on 142 metals of up to 16 atoms, by the force theorem, a k-mesh 1.5 times as fine, with the couplings faded out by 36 Å, changed the mean-field temperature by a median 1%. It changed those stiffnesses and magnon speeds that we would give as values by a median 3%, and one in ten by over 14%, and it reversed the order's stability against small turns in 9 of the metals.", "The remaining notes are on the crystal's structure and ground state.", "The magnetic order is undecided, since the lowest states are too close to rank with confidence.", "The Os ions lie on a symmetry axis and, by a rough count from the net moment, may have their d level partly filled. Uniform strains that split it led to no clearly lower state, but no run started from a Jahn–Teller distortion that alternates from ion to ion. So r²SCAN could have missed a gap that needs such a distortion, or an order of the orbitals or charges.", "The ground state's Fermi level lies about 0.5 eV above a gap of about 0.5 eV, with 2 electrons between them for every 15 atoms, and about 0.2 eV below a gap of about 0.5 eV, with 1 hole between them for every 15 atoms.", "Spin–orbit coupling takes the ground state's density of states at the Fermi level from 0.38 to 0.25 per eV per atom."]}, "run_times": {"this_property": ["r²SCAN single point with exchange couplings (15 atoms, 448 k-points, spin-polarised): 5.0 min on 8 vCPUs (Intel Xeon).", "UppASD, classical Heisenberg Monte Carlo temperature scan with the model's ground state and spin waves (1 spin and 126 couplings per cell, supercells of some thousands of spins): 2.0 min on 2 vCPUs (Intel Xeon).", "Together these used 44 vCPU-minutes."]}}